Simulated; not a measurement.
{"material": "I4/mmm WSi₂(101) on P-3m1 BaMg₂Sb₂(0001)", "family": "metals on semiconductors and insulators", "design": {"substrate": "BaMg2Sb2", "film": "WSi2", "fit": 1}, "method": "One abrupt interface between two stoichiometric slabs in vacuum, at 0 K, with the film strained to the substrate. Each crystal was relaxed beforehand in r²SCAN+rVV10 in VASP. The learned potential PET-MAD ranked its faces and endings, and with D3 chose the arrangement, and but for a ferromagnet set the film's thinning and inner displacements and each slab's far face, which DFT holds as they are. r²SCAN+rVV10 in our DFT code (PAW, 480 eV, dipole correction) relaxed up to 6 Å on each side of the interface, and the same atoms of each slab alone, for up to three pairs of endings. The values are those of the pair with the highest work of separation less what its two cuts cost in the potential. Band edges are those of the unstrained bulk crystals in HSE06, plus any spin–orbit shift from r²SCAN in VASP, lined up by the atoms' potentials in each slab's middle, and followed to the interface along any field there.", "check_against_measurements": {"summary": "The barriers were compared with published measurements on 249 pairs, whatever face was measured and with a pair's two barriers related by its measured gap, and were 0.45 eV off for electrons and 0.53 for holes (root mean square), with the largest misses on wide gaps. Their differences between two substrates under one metal beat predicting none, though for electrons only narrowly without the gaps of over 5 eV, but those between two metals on one substrate didn't: they were 0.44 eV off against 0.38, though 70% of those measured at 0.2 eV or more had the right sign. The works were compared with those of 62 pairs, mostly from liquid drops on ceramics or glass and then raised by 28% (the median by which the solid metals' calculated surface energies exceed their liquids' measured surface tensions), and were 0.76 J/m² too high on average, most of all on nitrides, SiC and diamond, and their differences were worse than predicting none (1.04 against 0.54 J/m²). The dipole is unchecked. Where two metals' barriers were calculated to differ by 0.65 eV or more, the measured difference was typically a third of that, so a ranking of metals is the calculation's, and may not hold in real contacts. The 25 electron barriers that were calculated at 0.6 eV or less, with 1.5 eV or more for holes, were 0.5 eV too low on average. About a fifth of the library was added after this comparison: most of its magnets, ordered alloys and semimetals, every crystal of over 24 atoms, and those with Pr, Nd or a noble gas. Eleven electron barriers with those metals, seven of them Cr's, were then 0.77 eV off, or 0.43 without Cr on BN, which was 2.2 eV too low. Three more were stopped unfinished.", "properties": {"electron barrier": {"bar": "missed, with an error in a change of substrate of 0.63 eV, against a bar of 0.40 and 1.31 for predicting no change", "least_change_taken_as_resolved": "0.65 eV"}, "hole barrier": {"bar": "missed, with an error in a change of substrate of 0.80 eV, against a bar of 0.40 and 1.71 for predicting no change", "least_change_taken_as_resolved": "0.8 eV"}}, "failed": {"a barrier's change between two metals on one substrate": "an error of 0.44 eV, against a bar of 0.40 and 0.38 for predicting no change", "work of separation": "an error in a change of 1.04 J/m², against a bar of 0.45 and 0.54 for predicting no change"}}, "known_limit": "Against measurements of liquid metals on crystals with a gap, this method's works of separation did worse than predicting no change. They are those of ideal, clean faces, and can be many times the measured ones, above all on diamond, SiC and nitrides.", "warnings": ["Nothing tests whether the two crystals would react, or whether this interface could be grown. Other faces, endings or oxygen contents can give very different values."], "substrate": {"formula": "BaMg2Sb2", "space_group": "P-3m1", "lattice_lengths_A": [4.776, 4.776, 8.149], "face": "(0001)", "cells_in_the_ending": 1, "outer_planes_before_relaxing": "Mg, Sb at 0.9 Å", "hse06_gap_eV": 1.17, "spin_orbit_coupling_included": true, "bare_ionisation_energy_eV": 4.18, "bare_electron_affinity_eV": 3.01}, "film": {"formula": "WSi2", "space_group": "I4/mmm", "lattice_lengths_A": [3.204, 3.204, 7.795], "face": "(101)", "cells_in_the_ending": 1, "outer_planes_before_relaxing": "Si, W at 1.0 Å, Si at 2.0 Å, Si at 3.0 Å", "bare_work_function_eV": 5.19}, "fit": "6 cells of WSi₂(101) on 4 of BaMg₂Sb₂(0001), with [10-1] along [1-100], in 79.0 Å² and 132 atoms; the film is strained by −0.6% and −1.8% in the plane and +0.8% along its normal", "values": {"electron_barrier_eV": 0.34, "hole_barrier_eV": 0.83, "work_of_separation_J_per_m2": 1.43, "shortest_distance_across_A": 2.79, "interface_dipole_eV": 1.84}, "standard_errors": {}, "definitions": {"electron_barrier_eV": "The substrate's conduction edge less the Fermi level.", "hole_barrier_eV": "The Fermi level less the substrate's valence edge.", "work_of_separation_J_per_m2": "The energy to part the interface into two relaxed slabs, with the film still strained.", "shortest_distance_across_A": "The shortest distance between an atom of the substrate and one of the film.", "interface_dipole_eV": "How far joining raises the film's levels against the substrate's, from where a common vacuum level puts them."}, "search": ["the learned potential PET-MAD, with D3's dispersion, relaxed 32 placings, and has a work of separation of 1.57 J/m² for this one", "BaMg₂Sb₂ ends, before relaxing and in one cell of its face, in Mg, Sb at 0.9 Å", "WSi₂ ends, before relaxing and in one cell of its face, in Si, W at 1.0 Å, Si at 2.0 Å, Si at 3.0 Å"], "other_endings": [], "bonding": "shortest distance across 2.79 Å (Si–Mg, the film's atom first); contacts within 1.17 times their covalent radii and 0.7 Å of both atoms' shortest: Si–Mg 7.6 per nm² at 2.79–2.85 Å, Si–Sb 2.5 per nm² at 2.80–2.85 Å, W–Mg 6.3 per nm² at 2.82–3.42 Å, W–Sb 2.5 per nm² at 3.23–3.27 Å", "structure": {"cell_A": [[0.0, 8.272, 0.0], [-9.552, 0.0, 0.0], [0.0, 0.0, 48.0]], "symbols": "Mg Sb Ba Sb Mg Mg Sb Ba Sb Mg Mg Sb Ba Sb Mg Mg Sb Ba Sb Mg Mg Sb Ba Sb Mg Mg Sb Ba Sb Mg Mg Sb Ba Sb Mg Mg Sb Ba Sb Mg Mg Sb Ba Sb Mg Mg Sb Ba Sb Mg Mg Sb Ba Sb Mg Mg Sb Ba Sb Mg Si W Si Si W Si Si W Si Si W Si Si W Si Si W Si Si W Si Si W Si Si W Si Si W Si Si W Si Si W Si Si W Si Si W Si Si W Si Si W Si Si W Si Si W Si Si W Si Si W Si Si W Si Si W Si Si W Si Si W Si", "substrate_atoms": 60, "positions_from_the_learned_potential_A": [[-2.39, 1.38, 6.7], [-4.78, 2.76, 7.24], [-4.77, 0.0, 9.54], [-2.39, 1.38, 11.72], [-4.78, 2.76, 12.6], [-2.39, 1.38, 14.62], [-4.78, 2.76, 15.5], [-4.78, 0.0, 17.69], [-2.39, 1.38, 19.87], [-4.78, 2.76, 20.75], [-2.39, 1.38, 22.77], [-4.78, 2.76, 23.65], [-4.74, 8.25, 25.84], [-2.5, 1.5, 28.24], [-4.91, 2.95, 28.99], [-4.78, 5.52, 6.7], [-7.17, 6.89, 7.24], [-7.16, 4.14, 9.54], [-4.78, 5.51, 11.72], [-7.16, 6.89, 12.6], [-4.78, 5.51, 14.62], [-7.16, 6.89, 15.5], [-7.16, 4.14, 17.69], [-4.78, 5.51, 19.87], [-7.16, 6.89, 20.75], [-4.78, 5.51, 22.77], [-7.16, 6.89, 23.65], [-7.11, 4.14, 25.78], [-4.7, 5.7, 28.31], [-7.35, 6.86, 28.8], [-7.17, 1.38, 6.7], [-0.0, 2.76, 7.24], [-9.55, 0.0, 9.54], [-7.16, 1.38, 11.72], [0.0, 2.76, 12.6], [-7.16, 1.38, 14.62], [0.0, 2.76, 15.5], [0.0, 0.0, 17.69], [-7.16, 1.38, 19.87], [0.0, 2.76, 20.75], [-7.16, 1.38, 22.77], [0.0, 2.76, 23.65], [-0.03, 0.03, 25.78], [-7.11, 1.35, 27.82], [-9.44, 2.72, 28.78], [-0.0, 5.52, 6.7], [-2.39, 6.89, 7.24], [-2.39, 4.14, 9.54], [-9.55, 5.51, 11.72], [-2.39, 6.89, 12.6], [-9.55, 5.51, 14.62], [-2.39, 6.89, 15.5], [-2.39, 4.14, 17.69], [-9.55, 5.51, 19.87], [-2.39, 6.89, 20.75], [-9.55, 5.51, 22.77], [-2.39, 6.89, 23.65], [-2.46, 4.12, 25.83], [-0.01, 5.45, 27.7], [-2.16, 6.96, 28.88], [-1.35, 7.77, 41.3], [-1.35, 1.89, 40.33], [-2.94, 0.13, 39.43], [-1.35, 6.63, 38.43], [-1.35, 0.73, 37.39], [-2.94, 7.23, 36.43], [-2.95, 1.32, 35.43], [-1.36, 7.83, 34.46], [-1.37, 1.92, 33.43], [-2.94, 0.14, 32.42], [-9.3, 2.51, 31.57], [-1.22, 0.75, 30.56], [-2.94, 3.64, 41.3], [-2.94, 6.02, 40.33], [-4.54, 4.26, 39.43], [-2.94, 2.5, 38.43], [-2.95, 4.87, 37.39], [-4.54, 3.1, 36.43], [-4.53, 5.46, 35.43], [-2.95, 3.68, 34.43], [-2.96, 6.05, 33.42], [-4.53, 4.28, 32.42], [-1.35, 6.65, 31.56], [-2.86, 4.9, 30.6], [-4.53, 7.77, 41.3], [-4.54, 1.89, 40.33], [-6.13, 0.13, 39.43], [-4.54, 6.63, 38.43], [-4.54, 0.73, 37.39], [-6.13, 7.23, 36.43], [-6.12, 1.32, 35.43], [-4.53, 7.82, 34.44], [-4.52, 1.92, 33.4], [-6.15, 0.14, 32.45], [-2.93, 2.51, 31.44], [-4.6, 0.75, 30.62], [-6.13, 3.64, 41.3], [-6.13, 6.02, 40.33], [-7.72, 4.26, 39.43], [-6.13, 2.5, 38.43], [-6.13, 4.87, 37.39], [-7.72, 3.1, 36.43], [-7.71, 5.46, 35.43], [-6.12, 3.69, 34.46], [-6.11, 6.05, 33.43], [-7.75, 4.29, 32.48], [-4.54, 6.64, 31.45], [-6.24, 4.9, 30.58], [-7.72, 7.77, 41.3], [-7.72, 1.89, 40.33], [-9.31, 0.13, 39.43], [-7.72, 6.63, 38.43], [-7.72, 0.73, 37.39], [-9.31, 7.23, 36.43], [-9.32, 1.32, 35.43], [-7.72, 7.82, 34.47], [-7.72, 1.92, 33.46], [-9.29, 0.15, 32.5], [-6.14, 2.52, 31.55], [-7.77, 0.81, 30.49], [-9.31, 3.64, 41.3], [-9.31, 6.02, 40.33], [-1.35, 4.26, 39.43], [-9.31, 2.5, 38.43], [-9.31, 4.87, 37.39], [-1.35, 3.1, 36.43], [-1.36, 5.46, 35.43], [-9.32, 3.69, 34.47], [-9.31, 6.06, 33.46], [-1.33, 4.27, 32.45], [-7.72, 6.65, 31.57], [-9.29, 4.97, 30.47]], "relaxed_positions_A": [[-2.39, 1.38, 6.7], [-4.78, 2.76, 7.24], [-4.77, 0.0, 9.54], [-2.39, 1.38, 11.72], [-4.78, 2.76, 12.6], [-2.39, 1.38, 14.62], [-4.78, 2.76, 15.5], [-4.78, 0.0, 17.69], [-2.39, 1.38, 19.87], [-4.78, 2.76, 20.75], [-2.39, 1.38, 22.77], [-4.78, 2.76, 23.65], [-4.76, 8.27, 25.89], [-2.6, 1.55, 28.41], [-5.15, 2.89, 28.98], [-4.78, 5.52, 6.7], [-7.17, 6.89, 7.24], [-7.16, 4.14, 9.54], [-4.78, 5.51, 11.72], [-7.16, 6.89, 12.6], [-4.78, 5.51, 14.62], [-7.16, 6.89, 15.5], [-7.16, 4.14, 17.69], [-4.78, 5.51, 19.87], [-7.16, 6.89, 20.75], [-4.78, 5.51, 22.77], [-7.16, 6.89, 23.65], [-7.14, 4.13, 25.75], [-4.65, 5.7, 28.45], [-7.35, 6.93, 28.85], [-7.17, 1.38, 6.7], [-0.0, 2.76, 7.24], [-9.55, 0.0, 9.54], [-7.16, 1.38, 11.72], [0.0, 2.76, 12.6], [-7.16, 1.38, 14.62], [0.0, 2.76, 15.5], [0.0, 0.0, 17.69], [-7.16, 1.38, 19.87], [0.0, 2.76, 20.75], [-7.16, 1.38, 22.77], [0.0, 2.76, 23.65], [-0.04, -0.0, 25.74], [-7.24, 1.36, 27.71], [-9.46, 2.78, 28.84], [-0.0, 5.52, 6.7], [-2.39, 6.89, 7.24], [-2.39, 4.14, 9.54], [-9.55, 5.51, 11.72], [-2.39, 6.89, 12.6], [-9.55, 5.51, 14.62], [-2.39, 6.89, 15.5], [-2.39, 4.14, 17.69], [-9.55, 5.51, 19.87], [-2.39, 6.89, 20.75], [-9.55, 5.51, 22.77], [-2.39, 6.89, 23.65], [-2.45, 4.13, 25.88], [0.03, 5.48, 27.67], [-2.05, 6.99, 28.94], [-1.31, 7.78, 41.4], [-1.31, 1.89, 40.44], [-2.9, 0.13, 39.53], [-1.31, 6.64, 38.54], [-1.31, 0.74, 37.5], [-2.9, 7.24, 36.54], [-2.9, 1.33, 35.53], [-1.32, 7.83, 34.55], [-1.32, 1.93, 33.52], [-2.89, 0.15, 32.5], [-9.26, 2.54, 31.64], [-1.18, 0.77, 30.69], [-2.9, 3.64, 41.4], [-2.9, 6.03, 40.44], [-4.49, 4.27, 39.53], [-2.9, 2.5, 38.54], [-2.9, 4.87, 37.5], [-4.49, 3.11, 36.54], [-4.49, 5.46, 35.53], [-2.91, 3.69, 34.53], [-2.92, 6.06, 33.5], [-4.5, 4.28, 32.5], [-1.3, 6.67, 31.64], [-2.81, 4.94, 30.7], [-4.49, 7.78, 41.4], [-4.49, 1.89, 40.44], [-6.08, 0.13, 39.53], [-4.49, 6.64, 38.54], [-4.49, 0.74, 37.5], [-6.08, 7.24, 36.54], [-6.08, 1.33, 35.53], [-4.49, 7.83, 34.53], [-4.47, 1.92, 33.5], [-6.12, 0.14, 32.55], [-2.88, 2.52, 31.52], [-4.58, 0.79, 30.73], [-6.08, 3.64, 41.4], [-6.08, 6.03, 40.44], [-7.67, 4.27, 39.53], [-6.08, 2.5, 38.54], [-6.08, 4.87, 37.5], [-7.68, 3.11, 36.54], [-7.67, 5.46, 35.53], [-6.07, 3.7, 34.55], [-6.07, 6.06, 33.52], [-7.71, 4.29, 32.57], [-4.51, 6.66, 31.53], [-6.21, 4.91, 30.7], [-7.67, 7.78, 41.4], [-7.67, 1.89, 40.44], [-9.27, 0.13, 39.53], [-7.67, 6.64, 38.54], [-7.68, 0.74, 37.5], [-9.27, 7.24, 36.54], [-9.27, 1.32, 35.53], [-7.67, 7.83, 34.57], [-7.68, 1.92, 33.55], [-9.24, 0.15, 32.57], [-6.09, 2.53, 31.64], [-7.69, 0.83, 30.59], [-9.26, 3.64, 41.4], [-9.27, 6.03, 40.44], [-1.31, 4.27, 39.53], [-9.27, 2.5, 38.54], [-9.27, 4.87, 37.5], [-1.31, 3.11, 36.54], [-1.32, 5.46, 35.53], [-9.27, 3.69, 34.57], [-9.27, 6.06, 33.55], [-1.27, 4.28, 32.55], [-7.68, 6.67, 31.64], [-9.26, 4.98, 30.58]], "largest_force_eV_per_A": 0.071}, "run_times": ["structure search with the learned potential PET-MAD and D3 (132 atoms): 164 s on 16 vCPUs (AMD EPYC).", "r²SCAN+rVV10 potentials and edges of a bulk crystal in our DFT code (5 atoms): 6 s on 16 vCPUs (AMD EPYC).", "HSE06 band edges of a bulk crystal in our DFT code (5 atoms): 8 s on 16 vCPUs (AMD EPYC).", "r²SCAN+rVV10 relaxation of a slab in our DFT code, 3 runs (60 to 132 atoms): 38 to 479 s each on 16 vCPUs (AMD EPYC, Intel Xeon).", "r²SCAN+rVV10 single point of a slab in our DFT code, 3 runs (60 to 132 atoms): 38 to 230 s each on 16 vCPUs (AMD EPYC)."]}